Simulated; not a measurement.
{"series": "Wet etching by water, helped by NH₃, with 3 further water molecules: Si–OSiH₃, with F or CH₃ on the centre", "what_changes": "the number of CH₃ groups on the centre", "about": "These values are gathered from the members' own records, and the series may have further members that aren't given here. A pair of members is compared in the methods that have both. The methods disagree on it if two put it in opposite orders, each by more than any stated margin, and it's otherwise too close to tell if one is within that margin. Signs are counted likewise. A percentage is null where the mean size is within the margin. Agreement between methods doesn't show that they're right.", "quantities": [{"quantity": "the free-energy barrier at 25 °C, in kJ/mol, as the largest rise from the separate reactants, their complex or an intermediate", "methods_and_checks": ["Each cluster is a free molecule, whose name gives the bond that breaks after a dash, or as atoms 1 and 2 of its SMILES, and one step's rate isn't a film's etch rate. The functionals' values are def2-TZVPD single points by PySCF 2.15.1, in SMD water unless another continuum is named, on B3LYP-D4's structures, which a learned potential proposed, and with B3LYP-D4's vibrations. Any CCSD(T) is Psi4 1.11's DLPNO, with MP2's correction to the basis limit and ωB97M-V's solvation. The separate reactants are the cluster alone, and the etchant with its waters, each at 1 mol/L but for water, which is pure. Every method's barrier is along the path whose top is the lowest found by ωB97M-V, though it may start from a minimum beside that path, and every method's highest free energy is on that same path, which needn't be the lowest by the other methods. These calculations missed their check against measurements. ωB97M-V's barriers are 13 kJ/mol (17%) off on average for molecules in water, and order 49 of 53 clearly different pairs rightly, but its differences are about as far off as the measured ones are large. Against films' etch rates it's 27 kJ/mol (30%) off for Si, Ge and their compounds, and 44 (54%) too low for metals' oxides. It orders only 24 of 35 clear pairs of films rightly, and wrongly makes nitride faster than silica in dilute HF, and Ge slower than Si in H₂O₂.", "Water's own path also runs in such a bath, so a barrier above water's doesn't mean that this etchant slows the step."], "members": [{"member": "SiF₃–OSiH₃", "note": "Associative.", "ωB97M-V": 59.7, "PBE0-D3(BJ)": 57.6, "r²SCAN-D4": 45.1, "LC-ωPBE-D3(BJ)": 53.2, "CCSD(T)": 74.1, "ωB97M-V in C-PCM": 69.2}, {"member": "Si(CH₃)₃–OSiH₃", "note": "Direct.", "ωB97M-V": 93.4, "PBE0-D3(BJ)": 96.6, "r²SCAN-D4": 88.1, "LC-ωPBE-D3(BJ)": 93.9, "ωB97M-V in C-PCM": 102.6}], "agreement": {"margin": 4.0, "all methods": {"on_each_member's_sign": {"agree": 2, "disagree": 0}, "on_each_pair's_order": {"agree": 1, "disagree": 0}}, "PBE0-D3(BJ) against ωB97M-V": {"on_each_member's_sign": {"agree": 2, "disagree": 0}, "on_each_pair's_order": {"agree": 1, "disagree": 0}, "mean_difference": 0.55, "mean_absolute_difference_as_percent_of_the_mean_size": 3.5, "mean_absolute_difference_in_changes_between_members_as_percent_of_their_mean_size": 15.7}, "r²SCAN-D4 against ωB97M-V": {"on_each_member's_sign": {"agree": 2, "disagree": 0}, "on_each_pair's_order": {"agree": 1, "disagree": 0}, "mean_difference": -9.95, "mean_absolute_difference_as_percent_of_the_mean_size": 13.0, "mean_absolute_difference_in_changes_between_members_as_percent_of_their_mean_size": 27.6}, "LC-ωPBE-D3(BJ) against ωB97M-V": {"on_each_member's_sign": {"agree": 2, "disagree": 0}, "on_each_pair's_order": {"agree": 1, "disagree": 0}, "mean_difference": -3.0, "mean_absolute_difference_as_percent_of_the_mean_size": 4.6, "mean_absolute_difference_in_changes_between_members_as_percent_of_their_mean_size": 20.8}, "ωB97M-V in C-PCM against ωB97M-V": {"on_each_member's_sign": {"agree": 2, "disagree": 0}, "on_each_pair's_order": {"agree": 1, "disagree": 0}, "mean_difference": 9.35, "mean_absolute_difference_as_percent_of_the_mean_size": 12.2, "mean_absolute_difference_in_changes_between_members_as_percent_of_their_mean_size": 0.9}}}, {"quantity": "the path's highest free energy above the separate reactants at 25 °C, in kJ/mol", "methods_and_checks": ["Each cluster is a free molecule, whose name gives the bond that breaks after a dash, or as atoms 1 and 2 of its SMILES, and one step's rate isn't a film's etch rate. The functionals' values are def2-TZVPD single points by PySCF 2.15.1, in SMD water unless another continuum is named, on B3LYP-D4's structures, which a learned potential proposed, and with B3LYP-D4's vibrations. Any CCSD(T) is Psi4 1.11's DLPNO, with MP2's correction to the basis limit and ωB97M-V's solvation. The separate reactants are the cluster alone, and the etchant with its waters, each at 1 mol/L but for water, which is pure. Every method's barrier is along the path whose top is the lowest found by ωB97M-V, though it may start from a minimum beside that path, and every method's highest free energy is on that same path, which needn't be the lowest by the other methods. These calculations missed their check against measurements. ωB97M-V's barriers are 13 kJ/mol (17%) off on average for molecules in water, and order 49 of 53 clearly different pairs rightly, but its differences are about as far off as the measured ones are large. Against films' etch rates it's 27 kJ/mol (30%) off for Si, Ge and their compounds, and 44 (54%) too low for metals' oxides. It orders only 24 of 35 clear pairs of films rightly, and wrongly makes nitride faster than silica in dilute HF, and Ge slower than Si in H₂O₂.", "Water's own path also runs in such a bath, so a barrier above water's doesn't mean that this etchant slows the step."], "members": [{"member": "SiF₃–OSiH₃", "ωB97M-V": 28.9, "PBE0-D3(BJ)": 32.2, "r²SCAN-D4": 26.0, "LC-ωPBE-D3(BJ)": 32.4, "CCSD(T)": 47.9, "ωB97M-V in C-PCM": 36.7}, {"member": "Si(CH₃)₃–OSiH₃", "ωB97M-V": 93.4, "PBE0-D3(BJ)": 96.6, "r²SCAN-D4": 88.1, "LC-ωPBE-D3(BJ)": 93.9, "ωB97M-V in C-PCM": 102.6}], "agreement": {"margin": 4.0, "all methods": {"on_each_member's_sign": {"agree": 2, "disagree": 0}, "on_each_pair's_order": {"agree": 1, "disagree": 0}}, "PBE0-D3(BJ) against ωB97M-V": {"on_each_member's_sign": {"agree": 2, "disagree": 0}, "on_each_pair's_order": {"agree": 1, "disagree": 0}, "mean_difference": 3.25, "mean_absolute_difference_as_percent_of_the_mean_size": 5.3, "mean_absolute_difference_in_changes_between_members_as_percent_of_their_mean_size": 0.2}, "r²SCAN-D4 against ωB97M-V": {"on_each_member's_sign": {"agree": 2, "disagree": 0}, "on_each_pair's_order": {"agree": 1, "disagree": 0}, "mean_difference": -4.1, "mean_absolute_difference_as_percent_of_the_mean_size": 6.7, "mean_absolute_difference_in_changes_between_members_as_percent_of_their_mean_size": 3.7}, "LC-ωPBE-D3(BJ) against ωB97M-V": {"on_each_member's_sign": {"agree": 2, "disagree": 0}, "on_each_pair's_order": {"agree": 1, "disagree": 0}, "mean_difference": 2.0, "mean_absolute_difference_as_percent_of_the_mean_size": 3.3, "mean_absolute_difference_in_changes_between_members_as_percent_of_their_mean_size": 4.7}, "ωB97M-V in C-PCM against ωB97M-V": {"on_each_member's_sign": {"agree": 2, "disagree": 0}, "on_each_pair's_order": {"agree": 1, "disagree": 0}, "mean_difference": 8.5, "mean_absolute_difference_as_percent_of_the_mean_size": 13.9, "mean_absolute_difference_in_changes_between_members_as_percent_of_their_mean_size": 2.2}}}]}